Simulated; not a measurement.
{"formula": "PbPaF7", "space_group": "P2_1/m", "property": "electric field gradients and quadrupole couplings", "method": {"name": "r²SCAN", "program": "dft", "known_error": "In our tests on 74 crystals, 83 quadrupole couplings of various elements lay typically 10% from the measured ones, and within 25% four times in five, though small ones can be far off."}, "notes": ["The gradients are for atoms at rest. Vzz is the tensor's principal value of largest size. A site's number counts its element's sites in the structure's order. The gradients are calculated with harder PAW data than usual, which can change the gradients at elements other than Pa by about a tenth.", "Spin–orbit coupling is left out, which can move the gradients at and beside Pb and Pa. In our tests it moved some heavy elements' by next to nothing, and Bi's in Bi₂Se₃ by over half.", "The remaining notes are on the crystal's structure and ground state.", "Few compounds of Pa have been made, so a missing competing phase is likelier than usual.", "Where empty 5f levels set the gap, that in r²SCAN can be far narrower than a hybrid functional's, and we haven't tested it against measurement.", "With spin–orbit coupling a gap in r²SCAN is usually too narrow, so it needn't be nearer the real one than the gap without."], "caution": "Some of these results are doubtful; see the notes after them.", "structure": {"cell": {"a": 5.064, "b": 7.592, "c": 7.054, "beta": 93.43}, "sites": [["Pb", "2e", 0.0151, 0.25, 0.3029], ["Pa", "2e", 0.4677, 0.25, 0.7889], ["F", "2e", 0.1323, 0.25, 0.9612], ["F", "2e", 0.6216, 0.25, 0.5109], ["F", "2e", 0.6397, 0.25, 0.0864], ["F", "4f", 0.1952, 0.066, 0.6436], ["F", "4f", 0.3007, 0.5168, 0.1948]], "relaxed_in": "r²SCAN", "starting_structure": "a guess, made by putting other elements into another crystal's structure, and relaxing or resizing it with learned potentials"}, "values": {"sites": {"Pb": {"Vzz_1e21_V_per_m2": 7.83, "asymmetry": 0.88}, "Pa": {"Vzz_1e21_V_per_m2": -10.2, "asymmetry": 0.51, "Vzz_axis": "towards a neighbouring F"}, "F1": {"Vzz_1e21_V_per_m2": 5.3, "asymmetry": 0.07}, "F2": {"Vzz_1e21_V_per_m2": 5.1, "asymmetry": 0.72}, "F3": {"Vzz_1e21_V_per_m2": 7.08, "asymmetry": 0.07}, "F4": {"Vzz_1e21_V_per_m2": -4.7, "asymmetry": 0.78}, "F5": {"Vzz_1e21_V_per_m2": 5.22, "asymmetry": 0.14}}}, "ground_state": {"method": "r²SCAN", "program": "dft", "energy_above_hull_meV_per_atom": 0, "magnetic_order": "none"}, "notes_on_the_results": {"notes": ["Where the asymmetry is near 1, Vzz's sign and axis say little."]}, "run_times": {"this_property": ["r²SCAN single point with electric field gradients (18 atoms, 144 k-points, 800 eV cutoff): 27 s on 16 vCPUs (Intel Xeon)."]}}